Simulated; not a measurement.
{"series": "Core-level shifts of the host's atoms around a guest on a site of Zn next to an interstitial H in wurtzite ZnO", "what_changes": "the guest and the charge, and with them at times the shape or the kind of site", "about": "These values are gathered from the members' own records, and the series may have further members that aren't given here. A pair of members is compared in the methods that have both. The methods disagree on it if two put it in opposite orders, each by more than any stated margin, and it's otherwise too close to tell if one is within that margin. Signs are counted likewise. A percentage is null where the mean size is within the margin. Agreement between methods doesn't show that they're right.", "quantities": [{"quantity": "the O 1s shift of any O that is bonded to H, or else of the defect's own O, or else of the one whose bonds it changes most, or if our count of bonds finds none, of the one within 5.5 Å that has the largest initial-state shift, against its own site in the perfect crystal (or, if it's on none, the mean of the sites), in eV", "methods_and_checks": ["Each is a ΔSCF shift in VASP, with a whole core hole, on r²SCAN's structure in a cell of 140 sites, and is positive for a higher binding energy. A small v is a vacancy. This method missed its lab check: r²SCAN's shifts of hosts' atoms were a mean 56% off those measured for the same bonds at surfaces, at interfaces and in films, mostly too large at charged defects and too small at neutral ones, and its shifts of guests were 89% off. That of Si–H in silicon had the wrong sign, and no metal's line was checked."], "members": [{"member": "Ag_Zn–H_i(0)", "note": "The O is on or near a site of its own, 1.0 Å from the nearest part of the defect, and has 1 H at 0.98 Å and 3 Zn at 2.03 to 2.05 Å.", "r²SCAN": 1.72, "HSE06": 1.85, "PBEsol": 1.5}, {"member": "Cu_Zn–H_i(0)", "note": "The O is on or near a site of its own, 1.0 Å from the nearest part of the defect, and has 1 H at 0.99 Å and 3 Zn at 2.03 to 2.04 Å.", "r²SCAN": 1.63, "HSE06": 1.74, "PBEsol": 1.46}, {"member": "Li_Zn–H_i(0)", "note": "The O is on or near a site of its own, 1.0 Å from the nearest part of the defect, and has 1 H at 0.97 Å and 3 Zn at 2.04 Å.", "r²SCAN": 2.04, "HSE06": 2.11, "PBEsol": 1.82}, {"member": "Mg_Zn–H_i(+1)", "note": "The O is on or near a site of its own, 1.0 Å from the nearest part of the defect, and has 1 H at 0.97 Å, 1 Mg at 2.00 Å and 2 Zn at 2.06 to 2.07 Å.", "r²SCAN": 2.44, "HSE06": 2.56, "PBEsol": 2.16}, {"member": "Na_Zn–H_i(0)", "note": "The O is on or near a site of its own, 1.0 Å from the nearest part of the defect, and has 1 H at 0.98 Å, 3 Zn at 2.10 to 2.11 Å and 1 Na at 2.27 Å.", "r²SCAN": 1.89, "HSE06": 1.96, "PBEsol": 1.65}, {"member": "Sn_Zn–H_i(+1)", "note": "The O is on or near a site of its own, 1.0 Å from the nearest part of the defect, and has 1 H at 0.98 Å and 3 Zn at 2.03 to 2.04 Å.", "r²SCAN": 1.69, "HSE06": 1.74, "PBEsol": 1.58}], "agreement": {"margin": 0.1, "all methods": {"on_each_member's_sign": {"agree": 6, "disagree": 0}, "on_each_pair's_order": {"agree": 11, "disagree": 0, "too_close_to_tell": 4}}, "HSE06 against r²SCAN": {"on_each_member's_sign": {"agree": 6, "disagree": 0}, "on_each_pair's_order": {"agree": 12, "disagree": 0, "too_close_to_tell": 3}, "mean_difference": 0.0917, "mean_absolute_difference_as_percent_of_the_mean_size": 4.8, "mean_absolute_difference_in_changes_between_members_as_percent_of_their_mean_size": 11.2}, "PBEsol against r²SCAN": {"on_each_member's_sign": {"agree": 6, "disagree": 0}, "on_each_pair's_order": {"agree": 11, "disagree": 0, "too_close_to_tell": 4}, "mean_difference": -0.207, "mean_absolute_difference_as_percent_of_the_mean_size": 10.9, "mean_absolute_difference_in_changes_between_members_as_percent_of_their_mean_size": 20.1}}}, {"quantity": "the Zn 2p shift of the defect's own Zn, or else of the one whose bonds it changes most, or if our count of bonds finds none, of the one within 5.5 Å that has the largest initial-state shift, against its own site in the perfect crystal (or, if it's on none, the mean of the sites), in eV", "methods_and_checks": ["Each is a ΔSCF shift in VASP, with a whole core hole, on r²SCAN's structure in a cell of 140 sites, and is positive for a higher binding energy. A small v is a vacancy. This method missed its lab check: r²SCAN's shifts of hosts' atoms were a mean 56% off those measured for the same bonds at surfaces, at interfaces and in films, mostly too large at charged defects and too small at neutral ones, and its shifts of guests were 89% off. That of Si–H in silicon had the wrong sign, and no metal's line was checked."], "members": [{"member": "Cu_Zn–H_i(0)", "note": "The Zn is on or near a site of its own, 2.7 Å from the nearest part of the defect, and has 4 O at 1.96 to 1.99 Å and 1 Cu at 2.67 Å.", "r²SCAN": -0.01, "HSE06": -0.04, "PBEsol": 0.0}, {"member": "Li_Zn–H_i(0)", "note": "The Zn is on or near a site of its own, 2.6 Å from the nearest part of the defect, and has 4 O at 1.96 to 2.00 Å and 1 Li at 2.61 Å.", "r²SCAN": -0.03, "HSE06": -0.04, "PBEsol": -0.02}, {"member": "Mg_Zn–H_i(+1)", "note": "The Zn is on or near a site of its own, 2.1 Å from the nearest part of the defect, and has 4 O at 1.90 to 2.26 Å and 3 Zn at 2.73 to 2.74 Å.", "r²SCAN": 1.08, "HSE06": 1.11, "PBEsol": 1.03}, {"member": "Sn_Zn–H_i(+1)", "note": "The Zn is on or near a site of its own, 2.3 Å from the nearest part of the defect, and has 4 O at 1.94 to 2.03 Å. It was chosen for its initial-state shift.", "r²SCAN": 0.69, "HSE06": 0.68, "PBEsol": 0.66}], "agreement": {"margin": 0.1, "all methods": {"on_each_member's_sign": {"agree": 2, "disagree": 0, "too_close_to_tell": 2}, "on_each_pair's_order": {"agree": 5, "disagree": 0, "too_close_to_tell": 1}}, "HSE06 against r²SCAN": {"on_each_member's_sign": {"agree": 2, "disagree": 0, "too_close_to_tell": 2}, "on_each_pair's_order": {"agree": 5, "disagree": 0, "too_close_to_tell": 1}, "mean_difference": -0.005, "mean_absolute_difference_as_percent_of_the_mean_size": 4.4, "mean_absolute_difference_in_changes_between_members_as_percent_of_their_mean_size": 4.5}, "PBEsol against r²SCAN": {"on_each_member's_sign": {"agree": 2, "disagree": 0, "too_close_to_tell": 2}, "on_each_pair's_order": {"agree": 5, "disagree": 0, "too_close_to_tell": 1}, "mean_difference": -0.015, "mean_absolute_difference_as_percent_of_the_mean_size": 5.5, "mean_absolute_difference_in_changes_between_members_as_percent_of_their_mean_size": 5.5}}}]}